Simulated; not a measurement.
{"series": "Pairs of Si on a site of B with a defect on a site of B in zinc-blende BN, at the charge +1", "what_changes": "the partner", "about": "These values are gathered from the members' own records, and the series may have further members that aren't given here. A pair of members is compared in the methods that have both. The methods disagree on it if two put it in opposite orders, each by more than any stated margin, and it's otherwise too close to tell if one is within that margin. Signs are counted likewise. A percentage is null where the mean size is within the margin. Agreement between methods doesn't show that they're right.", "quantities": [{"quantity": "the relaxation volume with the Fermi level tied to the conduction band's edge, in Å³", "methods_and_checks": ["Plane-wave PAW DFT, from supercells' stresses, with each method on its own lattice. Against measurements, and as a share of their mean size, HSE06 missed the volumes of 12 dopants in Si, Ge, GaAs and diamond by 20% on average, the pressure shifts of 16 levels in Si, Ge, GaAs and InP by 19%, and the traceless dipoles of 6 defects in Si and diamond by 26%, with every clear sign right. Most of those levels' shifts are largely the band's own. No other host was checked, and so no oxide or nitride."], "members": [{"member": "Mg on a site of B", "HSE06": 17.0, "DD-r²SCAN": 17.0, "r²SCAN": 17.3}, {"member": "Si on a site of B", "HSE06": 14.3, "DD-r²SCAN": 14.3, "r²SCAN": 14.5}], "agreement": {"margin": 0.7, "all methods": {"on_each_member's_sign": {"agree": 2, "disagree": 0}, "on_each_pair's_order": {"agree": 1, "disagree": 0}}, "DD-r²SCAN against HSE06": {"on_each_member's_sign": {"agree": 2, "disagree": 0}, "on_each_pair's_order": {"agree": 1, "disagree": 0}, "mean_difference": 0.0, "mean_absolute_difference_as_percent_of_the_mean_size": 0.0, "mean_absolute_difference_in_changes_between_members_as_percent_of_their_mean_size": 0.0}, "r²SCAN against HSE06": {"on_each_member's_sign": {"agree": 2, "disagree": 0}, "on_each_pair's_order": {"agree": 1, "disagree": 0}, "mean_difference": 0.25, "mean_absolute_difference_as_percent_of_the_mean_size": 1.6, "mean_absolute_difference_in_changes_between_members_as_percent_of_their_mean_size": 3.7}}}]}